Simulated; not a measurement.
{"subject": "Diffusion of Cu's own atoms along the Σ13 (320)[001] symmetric tilt boundary of Cu (fcc)", "series": ["Solutes and the host's own atoms diffusing along the Σ13 (320)[001] symmetric tilt boundary of Cu (fcc), in which the moving element changes", "Diffusion of the host's own atoms along grain boundaries of Cu (fcc), in which the boundary changes", "Diffusion of the host's own atoms along the Σ13 (320)[001] symmetric tilt boundary of metals, in which the host changes"], "method": "Plane-wave PAW r²SCAN, at a cutoff of 450 eV, with no spin–orbit coupling, zero-point energy, tunnelling or entropy. The periodic cell has 150 sites and one defect, 8.4 Å from its images. Its size is fixed, as are the atoms at its second boundary, 12.6 Å away. The perfect crystal's cell has 108 sites, and meshes that are about as dense. A learned potential proposed the defect's forms and the hops between them, some of several atoms at once, within about 4.5 Å of the boundary. An optimiser of ours then relaxed on r²SCAN's forces the forms that might be lowest, and the forms and saddles of the lowest routes, aiming at 0.03 eV/Å, on 6 k-points and with a Gaussian smearing of 0.25 eV. Those runs had no spin. Each relaxed hop was traced from end to end, in steps that move no atom by more than about 1 Å, so a short one may have no points but its ends and its top. No frequencies were calculated. Each energy is a single point on 35 k-points, with a search for lower electronic states, extrapolated from a smearing of 0.15 eV. There the program solves a few k-points and interpolates to the rest, and the search's trials take a coarser mesh. The other methods are such single points on r²SCAN's deciding structures, on 35 k-points, scaled to their own volume of Cu: PBEsol (360 eV, lengths × 0.9964) and RPBE (360 eV, lengths × 1.0269). Lengths, charges and moments are r²SCAN's. A route is a chain of hops that carries the defect on without end, at least partly along the named direction, and its migration barrier is its highest point over that defect's lowest form. An activation energy adds the cost of forming that defect, with the host's atoms taken from or given to the perfect crystal.", "known_errors": "In random cases without a gap, a second search, twice as hard and on another potential, changed the easiest direction's value by 0.03 eV on average (2% of the mean value), and by over 0.1 eV in 4 of 32, and the other direction's by 0.02 eV on average (1% of the mean value), and by over 0.1 eV in 3 of 32. In tests, mostly of metals' grain boundaries, a new search in a cell of about twice the area changed the easiest direction's value by 0.15 eV on average (8% of the mean value), and by over 0.1 eV in 7 of 12, and the other direction's by 0.13 eV on average (6% of the mean value), and by over 0.1 eV in 3 of 11. One ordered boundary or interface at 0 K isn't a real one, which is more disordered and has many routes.", "lab_check": "This sort missed its lab check, of activation energies in metals. Differences between guests in one metal were off by 0.41 eV, or 148% of their measured size. Differences between metals' self-diffusion were off by 0.50 eV, or 54% of their measured size. Most guests' measurements are of the triple product, which includes segregation, and were compared with the route's top over the guest in the perfect crystal. The median of three of our higher-energy boundaries stood for a polycrystal. Each was taken in its easiest direction, though a real polycrystal needs the harder ones too.", "clean_boundary": {"method": "r²SCAN", "crystal": "fcc", "sigma": 13, "disorientation_deg": 22.62, "energy_J_m2": 0.842, "excess_volume_A": 0.23, "work_of_separation_J_m2": 3.01, "roomiest_hole_radius_A": 1.97, "roomiest_hole_radius_in_the_bulk_A": 1.79, "repeat_in_coincidence_cells": 1, "found_by": "A search of 3,648 trials on interatomic potentials, ranked by the learned PET-MAD, varied the grains' slide, the boundary's number of atoms and its repeat, at the crystal's composition. r²SCAN relaxed the lowest candidates, and this is the lowest of those that ended soundly, or the simplest that ties with it. Another form lies within 3% of its energy."}, "doubts": ["Some of these results are doubtful; see the notes after them."], "in_the_perfect_crystal": [{"defect": "the Cu vacancy", "searched": {"PET-MAD": {"starts": 5, "forms": 1, "paths": 1}, "r²SCAN": {"forms": 1, "paths": 1}}, "forms": [{"form": "A", "emptiest_Cu_site_before_it_was_emptied": {"neighbours_A": {"Cu": [2.53, 2.53, 2.53, 2.53, 2.53, 2.53, 2.53, 2.53, 2.53, 2.53, 2.53, 2.53]}, "next_atom_beyond_those_A": 3.58, "Voronoi_volume_A3": 11.4}, "nearest_atom_to_that_site_now_A": 2.5, "over_the_lowest_form_eV": {"r²SCAN": 0.0}}], "formation_energy_eV": {"r²SCAN": 1.16, "PBEsol": 1.26, "RPBE": 1.01}, "main_hops": [{"hop": 1, "between_forms": ["A", "A"], "atoms_that_move_A": [["Cu", 2.47]], "Cu_at_the_top": {"neighbours_A": {"Cu": [2.34, 2.34, 2.34, 2.34, 2.71, 2.72, 2.72, 2.72]}, "next_atom_beyond_those_A": 3.31, "Voronoi_volume_A3": 14.4, "Bader_charge_e": 0.08}, "top_over_its_two_ends_eV": {"r²SCAN": [0.8, 0.8]}, "top_over_the_lowest_form_eV": {"r²SCAN": 0.8}}], "lowest_route_in_any_direction": {"hops_in_a_repeat": 1, "repeat_A": 2.53, "highest_hop": 1, "migration_barrier_eV": {"r²SCAN": 0.8, "PBEsol": 0.81, "RPBE": 0.69}}}, {"defect": "the Cu interstitial", "searched": {"PET-MAD": {"starts": 36, "forms": 2, "paths": 381}, "r²SCAN": {"forms": 1, "paths": 1, "further_tops_looked_at": 4}}, "forms": [{"form": "A", "Cu_atom_farthest_off_a_site": {"neighbours_A": {"Cu": [2.1, 2.23, 2.23, 2.23, 2.23, 2.5, 2.64, 2.64, 2.64, 2.64]}, "next_atom_beyond_those_A": 3.61, "Voronoi_volume_A3": 10.1, "from_the_nearest_Cu_site_A": 1.05, "Bader_charge_e": -0.12}, "host_atoms_well_off_their_sites": 2, "over_the_lowest_form_eV": {"r²SCAN": 0.0}}], "formation_energy_eV": {"r²SCAN": 3.5, "PBEsol": 3.62, "RPBE": 3.05}, "main_hops": [{"hop": 1, "between_forms": ["A", "A"], "atoms_that_move_A": [["Cu", 1.7], ["Cu", 1.7], ["Cu", 1.02], ["Cu", 1.01]], "Cu_at_the_top": {"neighbours_A": {"Cu": [2.13, 2.14, 2.21, 2.21, 2.32, 2.32, 2.59, 2.59]}, "next_atom_beyond_those_A": 3.11, "Voronoi_volume_A3": 10.1, "Bader_charge_e": -0.12}, "top_over_its_two_ends_eV": {"r²SCAN": [0.13, 0.13]}, "top_over_the_lowest_form_eV": {"r²SCAN": 0.13}}], "lowest_route_in_any_direction": {"hops_in_a_repeat": 2, "repeat_A": 7.15, "highest_hop": 1, "migration_barrier_eV": {"r²SCAN": 0.13, "PBEsol": 0.14, "RPBE": 0.12}}}], "at_the_boundary": [{"defect": "the Cu vacancy", "searched": {"PET-MAD": {"starts": 42, "forms": 10, "paths": 31}, "r²SCAN": {"forms": 8, "paths": 2, "further_tops_looked_at": 2}}, "forms": [{"form": "A", "emptiest_Cu_site_before_it_was_emptied": {"height_A": 1.13, "neighbours_A": {"Cu": [2.27, 2.36, 2.41, 2.41, 2.45, 2.45, 2.51, 2.51, 2.53, 2.68]}, "next_atom_beyond_those_A": 3.32, "Voronoi_volume_A3": 11.3}, "nearest_atom_to_that_site_now_A": 1.77, "over_the_lowest_form_eV": {"r²SCAN": 0.0}}, {"form": "B", "emptiest_Cu_site_before_it_was_emptied": {"height_A": 2.45, "neighbours_A": {"Cu": [2.45, 2.45, 2.46, 2.46, 2.47, 2.49, 2.51, 2.55, 2.55, 2.62, 2.62, 2.62]}, "next_atom_beyond_those_A": 3.44, "Voronoi_volume_A3": 11.3}, "nearest_atom_to_that_site_now_A": 1.64, "host_atoms_well_off_their_sites": 4, "over_the_lowest_form_eV": {"r²SCAN": 0.5}}, {"form": "C", "emptiest_Cu_site_before_it_was_emptied": {"height_A": 3.44, "neighbours_A": {"Cu": [2.36, 2.46, 2.46, 2.46, 2.51, 2.51, 2.53, 2.55, 2.55, 2.56, 2.66, 2.66]}, "next_atom_beyond_those_A": 3.45, "Voronoi_volume_A3": 11.3}, "nearest_atom_to_that_site_now_A": 2.02, "over_the_lowest_form_eV": {"r²SCAN": 0.68}}, {"form": "D", "emptiest_Cu_site_before_it_was_emptied": {"height_A": 0.0, "neighbours_A": {"Cu": [2.47, 2.47, 2.49, 2.49, 2.49, 2.49, 2.51, 2.51, 2.51, 2.51, 2.67]}, "next_atom_beyond_those_A": 3.33, "Voronoi_volume_A3": 11.8}, "nearest_atom_to_that_site_now_A": 1.81, "host_atoms_well_off_their_sites": 2, "over_the_lowest_form_eV": {"r²SCAN": 0.75}}, {"form": "E", "emptiest_Cu_site_before_it_was_emptied": {"height_A": 0.0, "neighbours_A": {"Cu": [2.47, 2.47, 2.49, 2.49, 2.49, 2.49, 2.51, 2.51, 2.51, 2.51, 2.67]}, "next_atom_beyond_those_A": 3.33, "Voronoi_volume_A3": 11.8}, "nearest_atom_to_that_site_now_A": 2.42, "over_the_lowest_form_eV": {"r²SCAN": 0.83}}, {"form": "F", "emptiest_Cu_site_before_it_was_emptied": {"height_A": 3.82, "neighbours_A": {"Cu": [2.46, 2.46, 2.49, 2.5, 2.5, 2.55, 2.56, 2.57, 2.57, 2.57, 2.57, 2.59]}, "next_atom_beyond_those_A": 3.37, "Voronoi_volume_A3": 11.5}, "nearest_atom_to_that_site_now_A": 2.31, "over_the_lowest_form_eV": {"r²SCAN": 0.88}}, {"form": "G", "emptiest_Cu_site_before_it_was_emptied": {"height_A": 1.27, "neighbours_A": {"Cu": [2.47, 2.49, 2.49, 2.51, 2.51, 2.53, 2.54, 2.59, 2.62, 2.62, 2.65, 2.65]}, "next_atom_beyond_those_A": 3.49, "Voronoi_volume_A3": 11.8}, "nearest_atom_to_that_site_now_A": 2.38, "over_the_lowest_form_eV": {"r²SCAN": 0.93}}], "formation_energy_eV": {"r²SCAN": 0.24, "PBEsol": 0.23, "RPBE": 0.19}, "main_hops": [{"hop": 1, "between_forms": ["A", "A"], "atoms_that_move_A": [["Cu", 1.89], ["Cu", 1.89]], "Cu_at_the_top": {"height_A": 1.24, "neighbours_A": {"Cu": [2.32, 2.34, 2.35, 2.42, 2.47, 2.52, 2.55, 2.57]}, "next_atom_beyond_those_A": 3.16, "Voronoi_volume_A3": 12.8, "Bader_charge_e": -0.01}, "top_over_its_two_ends_eV": {"r²SCAN": [0.46, 0.46]}, "top_over_the_lowest_form_eV": {"r²SCAN": 0.46}}, {"hop": 2, "between_forms": ["A", "A"], "atoms_that_move_A": [["Cu", 2.58], ["Cu", 2.48], ["Cu", 1.97]], "Cu_at_the_top": {"height_A": 1.29, "neighbours_A": {"Cu": [2.37, 2.37, 2.37, 2.37, 2.44, 2.47, 2.52, 2.53, 2.56]}, "next_atom_beyond_those_A": 3.08, "Voronoi_volume_A3": 11.8, "Bader_charge_e": -0.01}, "top_over_its_two_ends_eV": {"r²SCAN": [0.58, 0.58]}, "top_over_the_lowest_form_eV": {"r²SCAN": 0.58}}], "lowest_route_along_[001]": {"hops_in_a_repeat": 1, "repeat_A": {"[001]": 3.58, "[2-30]": 0.0}, "highest_hop": 1, "migration_barrier_eV": {"r²SCAN": 0.46, "PBEsol": 0.5, "RPBE": 0.39}}, "lowest_route_along_[2-30]": {"hops_in_a_repeat": 1, "repeat_A": {"[001]": 1.79, "[2-30]": 6.45}, "highest_hop": 2, "migration_barrier_eV": {"r²SCAN": 0.58, "PBEsol": 0.58, "RPBE": 0.49}}}, {"defect": "the Cu interstitial", "searched": {"PET-MAD": {"starts": 102, "forms": 10, "paths": 56}, "r²SCAN": {"forms": 5, "paths": 2, "further_tops_looked_at": 5}}, "forms": [{"form": "A", "Cu_atom_farthest_off_a_site": {"height_A": 0.0, "neighbours_A": {"Cu": [2.24, 2.24, 2.39, 2.39, 2.48, 2.48, 2.48, 2.48, 2.58, 2.77, 2.77]}, "next_atom_beyond_those_A": 3.4, "Voronoi_volume_A3": 10.8, "from_the_nearest_Cu_site_A": 1.75, "Bader_charge_e": -0.07}, "host_atoms_well_off_their_sites": 1, "over_the_lowest_form_eV": {"r²SCAN": 0.0}}, {"form": "B", "Cu_atom_farthest_off_a_site": {"height_A": 0.25, "neighbours_A": {"Cu": [2.25, 2.31, 2.36, 2.37, 2.44, 2.49, 2.55, 2.57, 2.67, 2.73]}, "next_atom_beyond_those_A": 3.36, "Voronoi_volume_A3": 11.7, "from_the_nearest_Cu_site_A": 1.63, "Bader_charge_e": -0.03}, "host_atoms_well_off_their_sites": 2, "over_the_lowest_form_eV": {"r²SCAN": 0.86}}, {"form": "C", "Cu_atom_farthest_off_a_site": {"height_A": 0.59, "neighbours_A": {"Cu": [2.33, 2.41, 2.44, 2.47, 2.47, 2.47, 2.48, 2.58, 2.64, 2.86, 2.88]}, "next_atom_beyond_those_A": 3.07, "Voronoi_volume_A3": 11.9, "from_the_nearest_Cu_site_A": 1.27, "Bader_charge_e": 0.0}, "host_atoms_well_off_their_sites": 5, "over_the_lowest_form_eV": {"r²SCAN": 0.98}}, {"form": "D", "Cu_atom_farthest_off_a_site": {"height_A": 0.48, "neighbours_A": {"Cu": [2.4, 2.41, 2.45, 2.48, 2.51, 2.51, 2.54, 2.54, 2.68, 2.7, 2.78, 2.78]}, "next_atom_beyond_those_A": 3.45, "Voronoi_volume_A3": 11.9, "from_the_nearest_Cu_site_A": 1.4, "Bader_charge_e": -0.0}, "host_atoms_well_off_their_sites": 7, "over_the_lowest_form_eV": {"r²SCAN": 1.08}}, {"form": "E", "Cu_atom_farthest_off_a_site": {"height_A": 1.16, "neighbours_A": {"Cu": [2.19, 2.25, 2.25, 2.26, 2.34, 2.49, 2.56, 2.59, 2.69]}, "next_atom_beyond_those_A": 3.38, "Voronoi_volume_A3": 11.2, "from_the_nearest_Cu_site_A": 1.43, "Bader_charge_e": -0.09}, "host_atoms_well_off_their_sites": 4, "over_the_lowest_form_eV": {"r²SCAN": 1.77}}], "formation_energy_eV": {"r²SCAN": 0.29, "PBEsol": 0.29, "RPBE": 0.25}, "main_hops": [{"hop": 1, "between_forms": ["A", "A"], "atoms_that_move_A": [["Cu", 1.9], ["Cu", 1.9]], "Cu_at_the_top": {"height_A": 0.0, "neighbours_A": {"Cu": [2.26, 2.3, 2.3, 2.4, 2.4, 2.55, 2.55, 2.56]}, "next_atom_beyond_those_A": 2.96, "Voronoi_volume_A3": 12.0, "Bader_charge_e": -0.02}, "top_over_its_two_ends_eV": {"r²SCAN": [0.51, 0.51]}, "top_over_the_lowest_form_eV": {"r²SCAN": 0.51}}, {"hop": 2, "between_forms": ["A", "A"], "atoms_that_move_A": [["Cu", 2.71], ["Cu", 2.7], ["Cu", 2.1]], "Cu_at_the_top": {"height_A": 0.0, "neighbours_A": {"Cu": [2.34, 2.35, 2.35, 2.39, 2.41, 2.41, 2.79, 2.8, 2.87, 2.87]}, "next_atom_beyond_those_A": 3.36, "Voronoi_volume_A3": 12.6, "Bader_charge_e": 0.01}, "top_over_its_two_ends_eV": {"r²SCAN": [1.25, 1.25]}, "top_over_the_lowest_form_eV": {"r²SCAN": 1.25}}], "lowest_route_along_[001]": {"hops_in_a_repeat": 1, "repeat_A": {"[001]": 3.58, "[2-30]": 0.0}, "highest_hop": 1, "migration_barrier_eV": {"r²SCAN": 0.51, "PBEsol": 0.54, "RPBE": 0.44}}, "lowest_route_along_[2-30]": {"hops_in_a_repeat": 1, "repeat_A": {"[001]": 1.79, "[2-30]": 6.45}, "highest_hop": 2, "migration_barrier_eV": {"r²SCAN": 1.25, "PBEsol": 1.31, "RPBE": 1.08}}}], "result": {"in the perfect crystal": {"carried_in_r²SCAN_by": "the Cu vacancy", "activation_energy_eV": {"r²SCAN": 1.96, "PBEsol": 2.07, "RPBE": 1.69}}, "along [001]": {"carried_in_r²SCAN_by": "the Cu vacancy", "activation_energy_eV": {"r²SCAN": 0.71, "PBEsol": 0.73, "RPBE": 0.58}}, "along [2-30]": {"carried_in_r²SCAN_by": "the Cu vacancy", "activation_energy_eV": {"r²SCAN": 0.83, "PBEsol": 0.81, "RPBE": 0.68}}, "easiest_direction_less_the_perfect_crystal_eV": {"r²SCAN": -1.25, "PBEsol": -1.34, "RPBE": -1.11}, "agreement": "The methods agree on the sign. In r²SCAN, PBEsol and RPBE the activation energy is lower along the boundary. They span 0.23 eV, or 17% of the largest.", "log10_rates": {"about": "The common logarithm of (kT/h) exp(−E/kT), per second, with that activation energy as E. The prefactor is assumed, and entropies and correlation are left out, so it may be off by a few powers of ten.", "at_100_C": {"easiest direction": {"r²SCAN": 3.3, "PBEsol": 3.0, "RPBE": 5.1, "spread": 2.1}, "perfect crystal": {"r²SCAN": -13.6, "PBEsol": -15.1, "RPBE": -9.9, "spread": 5.2}}, "at_400_C": {"easiest direction": {"r²SCAN": 7.8, "PBEsol": 7.7, "RPBE": 8.8, "spread": 1.1}, "perfect crystal": {"r²SCAN": -1.5, "PBEsol": -2.4, "RPBE": 0.5, "spread": 2.9}}}}, "structures": {"of": "the Cu vacancy, at the boundary, relaxed in r²SCAN", "cell_A": [[5.3635, 6.4461, 0.0], [-5.3635, 6.4461, 0.0], [0.0, 0.0, 25.2424]], "boundary_at_z_A": 12.62, "symbols": "Cu Cu Cu Cu Cu Cu Cu Cu Cu Cu Cu Cu Cu Cu Cu Cu Cu Cu Cu Cu Cu Cu Cu Cu Cu Cu Cu Cu Cu Cu Cu Cu Cu Cu Cu Cu Cu Cu Cu Cu Cu Cu Cu Cu Cu Cu Cu Cu Cu Cu Cu Cu Cu Cu Cu Cu Cu Cu Cu Cu Cu Cu Cu Cu Cu Cu Cu Cu Cu Cu Cu Cu Cu Cu Cu Cu Cu Cu Cu Cu Cu Cu Cu Cu Cu Cu Cu Cu Cu Cu Cu Cu Cu Cu Cu Cu Cu Cu Cu Cu Cu Cu Cu Cu Cu Cu Cu Cu Cu Cu Cu Cu Cu Cu Cu Cu Cu Cu Cu Cu Cu Cu Cu Cu Cu Cu Cu Cu Cu Cu Cu Cu Cu Cu Cu Cu Cu Cu Cu Cu Cu Cu Cu Cu Cu Cu Cu Cu Cu", "lowest_form_A": [[-0.0, 8.95, 0.0], [1.79, 12.72, 0.0], [-0.0, 11.37, 1.13], [1.79, 7.45, 1.27], [1.79, 9.88, 1.74], [1.79, 9.88, 23.51], [1.79, 7.45, 23.97], [-0.0, 11.37, 24.11], [1.79, 2.5, 0.0], [3.58, 6.27, 0.0], [1.79, 4.93, 1.13], [3.58, 1.01, 1.27], [3.58, 3.43, 1.74], [3.58, 3.43, 23.51], [3.58, 1.01, 23.97], [1.79, 4.93, 24.11], [3.58, 8.95, 0.0], [5.36, 12.72, 0.0], [3.58, 11.37, 1.13], [5.36, 7.45, 1.27], [5.36, 9.88, 1.74], [5.36, 9.88, 23.51], [5.36, 7.45, 23.97], [3.58, 11.37, 24.11], [1.79, 12.39, 2.46], [0.0, 8.44, 2.73], [0.01, 10.86, 3.45], [1.79, 6.93, 3.83], [1.79, 9.38, 4.31], [1.79, 11.87, 4.9], [0.01, 7.9, 5.28], [0.02, 10.36, 5.89], [-1.78, 6.41, 6.33], [1.79, 8.88, 6.83], [1.79, 11.35, 7.39], [0.03, 7.38, 7.77], [0.05, 9.85, 8.42], [0.0, 12.32, 8.83], [1.79, 8.37, 9.38], [1.79, 10.84, 9.95], [0.02, 6.88, 10.18], [0.33, 9.27, 11.29], [0.03, 11.89, 11.36], [0.0, 6.67, 12.56], [1.79, 10.68, 12.75], [1.79, 8.16, 13.25], [-0.01, 12.04, 13.9], [0.06, 9.58, 14.28], [0.07, 7.07, 14.97], [1.79, 11.04, 15.34], [1.79, 8.57, 15.87], [-0.03, 12.5, 16.4], [0.02, 10.03, 16.85], [0.03, 7.53, 17.44], [1.79, 11.5, 17.85], [1.79, 9.01, 18.4], [-1.77, 6.52, 18.9], [0.01, 10.47, 19.35], [0.01, 8.0, 19.94], [1.79, 11.95, 20.34], [1.79, 9.45, 20.92], [1.79, 6.99, 21.41], [0.0, 10.91, 21.79], [0.0, 8.47, 22.51], [1.79, 12.42, 22.78], [3.58, 5.94, 2.46], [1.79, 2.0, 2.73], [1.79, 4.41, 3.45], [3.58, 0.49, 3.83], [3.58, 2.94, 4.3], [3.58, 5.41, 4.91], [1.79, 1.47, 5.27], [1.79, 3.91, 5.89], [-0.01, -0.04, 6.33], [3.6, 2.44, 6.77], [3.59, 4.87, 7.41], [1.79, 0.95, 7.73], [1.79, 3.42, 8.38], [1.79, 5.84, 8.83], [3.6, 1.95, 9.15], [3.66, 4.32, 9.99], [1.79, 0.49, 10.17], [1.79, 3.01, 10.93], [1.79, 5.44, 11.34], [3.62, 1.57, 11.44], [1.79, 0.35, 12.61], [3.6, 4.02, 12.62], [3.61, 1.66, 13.7], [1.79, 5.56, 13.85], [1.79, 3.12, 14.32], [1.79, 0.64, 15.04], [3.58, 4.54, 15.3], [3.61, 2.12, 16.02], [1.79, 6.02, 16.4], [1.79, 3.56, 16.86], [1.79, 1.09, 17.47], [3.58, 5.02, 17.85], [3.59, 2.56, 18.44], [-0.01, 0.08, 18.9], [1.79, 4.01, 19.35], [1.79, 1.55, 19.95], [3.57, 5.49, 20.34], [3.58, 3.0, 20.94], [3.58, 0.55, 21.41], [1.79, 4.46, 21.79], [1.79, 2.02, 22.51], [3.58, 5.97, 22.78], [5.36, 12.39, 2.46], [3.57, 8.44, 2.73], [3.57, 10.86, 3.45], [5.36, 6.94, 3.83], [5.36, 9.38, 4.3], [5.36, 11.85, 4.91], [3.56, 7.9, 5.28], [3.56, 10.36, 5.89], [1.79, 6.38, 6.33], [5.34, 8.89, 6.77], [5.35, 11.32, 7.41], [3.54, 7.38, 7.77], [3.53, 9.85, 8.42], [3.57, 12.32, 8.83], [5.34, 8.4, 9.15], [5.28, 10.77, 9.99], [3.55, 6.88, 10.18], [3.25, 9.27, 11.29], [3.54, 11.89, 11.36], [5.31, 8.02, 11.44], [3.57, 6.67, 12.56], [5.34, 10.47, 12.62], [5.33, 8.1, 13.7], [3.59, 12.04, 13.9], [3.52, 9.58, 14.28], [3.5, 7.07, 14.97], [5.36, 10.98, 15.3], [5.33, 8.56, 16.02], [3.61, 12.5, 16.4], [3.55, 10.03, 16.85], [3.54, 7.53, 17.44], [5.36, 11.47, 17.85], [5.35, 9.01, 18.44], [1.79, 6.51, 18.9], [3.57, 10.47, 19.35], [3.57, 8.0, 19.94], [5.36, 11.94, 20.34], [5.36, 9.45, 20.94], [5.36, 7.0, 21.41], [3.57, 10.91, 21.79], [3.57, 8.47, 22.51], [5.36, 12.41, 22.78]], "top_of_the_easiest_route_A": [[0.0, 8.95, 0.0], [1.79, 12.72, 0.0], [0.0, 11.37, 1.13], [1.79, 7.45, 1.27], [1.79, 9.88, 1.74], [1.79, 9.88, 23.51], [1.79, 7.45, 23.97], [0.0, 11.37, 24.11], [1.79, 2.5, 0.0], [3.58, 6.27, 0.0], [1.79, 4.93, 1.13], [3.58, 1.01, 1.27], [3.58, 3.43, 1.74], [3.58, 3.43, 23.51], [3.58, 1.01, 23.97], [1.79, 4.93, 24.11], [3.58, 8.95, 0.0], [5.36, 12.72, 0.0], [3.58, 11.37, 1.13], [5.36, 7.45, 1.27], [5.36, 9.88, 1.74], [5.36, 9.88, 23.51], [5.36, 7.45, 23.97], [3.58, 11.37, 24.11], [1.79, 12.39, 2.46], [0.0, 8.44, 2.72], [0.0, 10.85, 3.45], [1.79, 6.93, 3.82], [1.79, 9.37, 4.3], [1.78, 11.85, 4.9], [0.0, 7.9, 5.27], [0.0, 10.34, 5.89], [-1.79, 6.38, 6.32], [1.79, 8.87, 6.78], [1.77, 11.31, 7.41], [-0.0, 7.38, 7.74], [0.0, 9.83, 8.45], [0.0, 12.3, 8.88], [1.84, 8.35, 9.18], [1.82, 10.79, 9.96], [-0.0, 6.91, 10.15], [1.16, 8.78, 11.38], [0.0, 11.72, 11.38], [0.0, 6.81, 12.55], [1.92, 10.63, 12.75], [1.86, 8.14, 13.54], [0.0, 12.04, 13.89], [0.0, 9.59, 14.21], [0.0, 7.13, 14.98], [1.79, 11.03, 15.32], [1.79, 8.59, 15.94], [0.0, 12.51, 16.41], [0.0, 10.03, 16.83], [0.0, 7.55, 17.44], [1.78, 11.5, 17.85], [1.78, 9.02, 18.42], [-1.79, 6.53, 18.91], [0.0, 10.48, 19.35], [0.0, 8.01, 19.95], [1.78, 11.96, 20.34], [1.78, 9.46, 20.93], [1.79, 7.0, 21.41], [0.0, 10.91, 21.79], [0.0, 8.48, 22.51], [1.79, 12.42, 22.79], [3.58, 5.94, 2.46], [1.79, 1.99, 2.72], [1.79, 4.4, 3.45], [3.58, 0.48, 3.82], [3.58, 2.93, 4.3], [3.58, 5.4, 4.9], [1.79, 1.45, 5.27], [1.8, 3.9, 5.88], [0.0, -0.07, 6.33], [3.58, 2.42, 6.78], [3.59, 4.86, 7.4], [1.77, 0.91, 7.74], [1.78, 3.4, 8.38], [1.77, 5.84, 8.8], [3.53, 1.9, 9.18], [3.54, 4.35, 9.96], [1.85, 0.43, 10.18], [1.82, 2.91, 11.08], [1.74, 5.48, 11.35], [4.2, 2.34, 11.38], [1.82, 0.25, 12.58], [3.45, 4.19, 12.75], [3.51, 1.69, 13.54], [1.73, 5.62, 13.9], [1.76, 3.16, 14.36], [1.8, 0.63, 15.01], [3.58, 4.58, 15.32], [3.57, 2.14, 15.94], [1.78, 6.07, 16.41], [1.8, 3.59, 16.89], [1.8, 1.11, 17.46], [3.58, 5.05, 17.85], [3.58, 2.57, 18.42], [0.0, 0.09, 18.9], [1.8, 4.03, 19.36], [1.79, 1.56, 19.95], [3.58, 5.51, 20.34], [3.58, 3.01, 20.93], [3.58, 0.56, 21.41], [1.79, 4.46, 21.79], [1.79, 2.03, 22.51], [3.58, 5.97, 22.79], [5.36, 12.38, 2.46], [3.58, 8.44, 2.72], [3.57, 10.85, 3.45], [5.36, 6.93, 3.83], [5.36, 9.38, 4.29], [5.36, 11.85, 4.9], [3.58, 7.9, 5.27], [3.57, 10.35, 5.88], [1.79, 6.38, 6.32], [5.36, 8.87, 6.77], [5.36, 11.31, 7.37], [3.59, 7.36, 7.74], [3.58, 9.85, 8.38], [3.59, 12.29, 8.8], [5.36, 8.39, 9.19], [5.36, 10.79, 9.96], [3.51, 6.87, 10.18], [3.55, 9.36, 11.08], [3.63, 11.92, 11.35], [5.36, 7.8, 11.42], [3.55, 6.69, 12.58], [5.36, 10.51, 12.65], [5.36, 8.12, 13.67], [3.64, 12.07, 13.9], [3.6, 9.61, 14.36], [3.57, 7.08, 15.01], [5.36, 11.04, 15.36], [5.36, 8.58, 16.01], [3.59, 12.51, 16.41], [3.57, 10.04, 16.89], [3.57, 7.55, 17.46], [5.36, 11.49, 17.88], [5.36, 9.02, 18.45], [1.79, 6.53, 18.91], [3.57, 10.48, 19.36], [3.57, 8.01, 19.95], [5.36, 11.95, 20.35], [5.36, 9.46, 20.94], [5.36, 7.0, 21.41], [3.57, 10.91, 21.79], [3.57, 8.48, 22.51], [5.36, 12.42, 22.79]]}, "notes_on_the_results": {"doubts": ["For the Cu vacancy, at the boundary: its highest hop along [2-30] moves 3 atoms at once, by 7.0 Å in all, in a cell only 8.4 Å wide, so its barrier may depend on that width.", "For the Cu interstitial, at the boundary: its highest hop along [2-30] moves 3 atoms at once, by 7.5 Å in all, in a cell only 8.4 Å wide, so its barrier may depend on that width."]}, "run_times": ["search for forms and paths on the learned potential PET-MAD, 2 runs (149 to 151 atoms): 730 to 1,288 s each on 16 vCPUs (AMD EPYC).", "r²SCAN relaxations of forms, paths and saddles in the DFT code, 15 runs (149 to 151 atoms): 84 to 1,893 s each on 16 vCPUs (AMD EPYC, Intel Xeon).", "search for forms and paths on the learned potential PET-MAD, 12 runs (107 to 151 atoms): 2 to 1,938 s each on 8 vCPUs (AMD EPYC).", "r²SCAN single point, with a search for lower electronic states, in the DFT code, 20 runs (107 to 151 atoms): 30 to 60 s each on one H200.", "PBEsol stresses of the perfect crystal, for its lattice, in the DFT code (1 atoms): 4 s on 16 vCPUs (AMD EPYC).", "PBEsol single point, with a search for lower electronic states, in the DFT code, 7 runs (149 to 151 atoms): 20 to 30 s each on one H200.", "RPBE stresses of the perfect crystal, for its lattice, in the DFT code (1 atoms): 5 s on 16 vCPUs (AMD EPYC).", "RPBE single point, with a search for lower electronic states, in the DFT code, 7 runs (149 to 151 atoms): 21 to 28 s each on one H200.", "r²SCAN relaxations of forms, paths and saddles in the DFT code, 5 runs (107 to 109 atoms): 63 to 643 s each on 8 vCPUs (AMD EPYC).", "PBEsol single point, with a search for lower electronic states, in the DFT code, 5 runs (107 to 109 atoms): 311 to 353 s each on 8 vCPUs (AMD EPYC).", "RPBE single point, with a search for lower electronic states, in the DFT code, 5 runs (107 to 109 atoms): 325 to 378 s each on 8 vCPUs (AMD EPYC).", "r²SCAN single point, with a search for lower electronic states, in the DFT code (109 atoms): 38 s on one H100.", "r²SCAN single point, with a search for lower electronic states, in the DFT code (108 atoms): 371 s on 16 vCPUs (AMD EPYC)."]}